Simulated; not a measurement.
{"material": "Pmmn Ag₃Sn(001) on P-31m BaSb₂O₆(11-20)", "family": "metals on semiconductors and insulators", "design": {"substrate": "BaSb2O6", "film": "Ag3Sn", "fit": 1}, "method": "One abrupt interface between two stoichiometric slabs in vacuum, at 0 K, with the film strained to the substrate. Indices are on the axes of each space group's standard setting. Each crystal was relaxed beforehand in r²SCAN+rVV10 in VASP. The learned potential PET-MAD ranked its faces and endings, and with D3 chose the arrangement, and but for magnetic metals and some other magnets set the film's thinning and inner displacements and each slab's far face, which DFT holds as they are. r²SCAN+rVV10 in our DFT code (PAW, 480 eV, dipole correction) relaxed up to 6 Å on each side of the interface, and the same atoms of each slab alone, for up to three pairs of endings. The values are those of the pair with the highest work of separation less the cost of its two cuts, which is the potential's less what the bare slabs gain in DFT. Band edges are those of the unstrained bulk crystals in HSE06, plus any spin–orbit shift from r²SCAN in VASP, lined up by the atoms' potentials in each slab's middle, and followed to the interface along any field there.", "check_against_measurements": {"summary": "The barriers were compared with published measurements on 249 pairs, whatever face was measured and with a pair's two barriers related by its measured gap, and were 0.45 eV off for electrons and 0.53 for holes (root mean square), with the largest misses on wide gaps. Their differences between two substrates under one metal beat predicting none, though for electrons only narrowly without the gaps of over 5 eV, but those between two metals on one substrate didn't: they were 0.44 eV off against 0.38, though 70% of those measured at 0.2 eV or more had the right sign. The works were compared with those of 62 pairs, mostly from liquid drops on ceramics or glass and then raised by 28% (the median by which the solid metals' calculated surface energies exceed their liquids' measured surface tensions), and were 0.76 J/m² too high on average, most of all on nitrides, SiC and diamond, and their differences were worse than predicting none (1.04 against 0.54 J/m²). The dipole is unchecked. Where two metals' barriers were calculated to differ by 0.65 eV or more, the measured difference was typically a third of that, so a ranking of metals is the calculation's, and may not hold in real contacts. The 25 electron barriers that were calculated at 0.6 eV or less, with 1.5 eV or more for holes, were 0.5 eV too low on average. About a fifth of the library was added after this comparison: most of its magnets, ordered alloys and semimetals, every crystal of over 24 atoms, and those with Pr, Nd or a noble gas. Eleven electron barriers with those metals, seven of them Cr's, were then 0.77 eV off, or 0.43 without Cr on BN, which was 2.2 eV too low. Three more were stopped unfinished.", "properties": {"electron barrier": {"bar": "missed, with an error in a change of substrate of 0.63 eV, against a bar of 0.40 and 1.31 for predicting no change", "least_change_taken_as_resolved": "0.65 eV"}, "hole barrier": {"bar": "missed, with an error in a change of substrate of 0.80 eV, against a bar of 0.40 and 1.71 for predicting no change", "least_change_taken_as_resolved": "0.8 eV"}}, "failed": {"a barrier's change between two metals on one substrate": "an error of 0.44 eV, against a bar of 0.40 and 0.38 for predicting no change", "work of separation": "an error in a change of 1.04 J/m², against a bar of 0.45 and 0.54 for predicting no change"}}, "known_limit": "Against measurements of liquid metals on crystals with a gap, this method's works of separation did worse than predicting no change. They are those of ideal, clean faces, and can be many times the measured ones, above all on diamond, SiC and nitrides.", "warnings": ["Nothing tests how far the two crystals would react in time, or whether this interface could be grown. Other faces, endings or oxygen contents can give very different values."], "caution": "Some of these results are doubtful; see the notes after them.", "substrate": {"formula": "BaSb2O6", "space_group": "P-31m", "lattice_lengths_A": [5.313, 5.313, 5.758], "face": "(11-20)", "cells_in_the_ending": 1, "outer_planes_before_relaxing": "O₂, O at 0.4 Å, BaSb₂ at 1.0 Å, O at 1.6 Å", "on_the_relaxed_bare_face": "each element's outermost atom lies at a depth of 0.0 Å for O, 1.0 Å for Ba and 1.1 Å for Sb", "hse06_gap_eV": 4.87, "r2scan_rvv10_gap_without_spin_orbit_coupling_eV": 3.77, "spin_orbit_coupling_included": true, "bare_ionisation_energy_eV": 8.59, "bare_electron_affinity_eV": 3.73}, "film": {"formula": "Ag3Sn", "space_group": "Pmmn", "lattice_lengths_A": [4.764, 6.022, 5.165], "face": "(001)", "cells_in_the_ending": 1, "outer_planes_before_relaxing": "AgSn, Ag₂ at 0.9 Å, Ag₂ at 2.6 Å", "on_the_relaxed_bare_face": "each element's outermost atom lies at a depth of 0.0 Å for Sn and 0.3 Å for Ag", "note": "The lattice lengths are the unstrained crystal's, and the bare levels the strained film's.", "bare_work_function_eV": 4.53}, "fit": "2 cells of Ag₃Sn(001) on 1 of BaSb₂O₆(11-20), with [010] along [0001], in 53.0 Å² and 111 atoms; the film is strained by −3.4% and −4.4% in the plane and +5.3% along its normal", "values": {"electron_barrier_eV": 1.77, "hole_barrier_eV": 3.09, "work_of_separation_J_per_m2": 1.07, "shortest_distance_across_A": 1.99, "interface_dipole_eV": -0.97}, "standard_errors": {}, "definitions": {"electron_barrier_eV": "The substrate's conduction edge less the Fermi level.", "hole_barrier_eV": "The Fermi level less the substrate's valence edge.", "work_of_separation_J_per_m2": "The energy to part the interface into two relaxed slabs, with the film still strained.", "shortest_distance_across_A": "The shortest distance between an atom of the substrate and one of the film.", "interface_dipole_eV": "How far joining raises the film's levels against the substrate's, from where a common vacuum level puts them."}, "search": ["the learned potential PET-MAD, with D3's dispersion, relaxed 32 placings, and has a work of separation of 1.07 J/m² for this one", "BaSb₂O₆ ends, before relaxing and in one cell of its face, in O₂, O at 0.4 Å, BaSb₂ at 1.0 Å, O at 1.6 Å", "Ag₃Sn ends, before relaxing and in one cell of its face, in AgSn, Ag₂ at 0.9 Å, Ag₂ at 2.6 Å"], "other_endings": [], "bonding": "shortest distance across 1.99 Å (Sn–O, the film's atom first); contacts within 1.17 times their covalent radii and 0.7 Å of both atoms' shortest: Sn–O 5.7 per nm² at 1.99–2.04 Å, Ag–O 1.9 per nm² at 2.43 Å, Ag–Sb 3.8 per nm² at 2.82–2.95 Å", "structure": {"cell_A": [[5.758, 0.0, 0.0], [0.0, 9.203, 0.0], [0.0, 0.0, 48.0]], "symbols": "O O O Ba Sb Sb O O O O O O Ba Sb Sb O O O O O O Ba Sb Sb O O O O O O Ba Sb Sb O O O O O O Ba Sb Sb O O O O O O Ba Sb Sb O O O O O O Ba Sb Sb O O O Sn Ag Ag Ag Ag Ag Ag Sn Sn Ag Ag Ag Ag Ag Ag Sn Sn Ag Ag Ag Ag Ag Ag Sn Sn Ag Ag Ag Ag Ag Ag Sn Sn Ag Ag Ag Ag Ag Ag Sn Sn Ag Ag Ag Ag Ag Ag Sn", "substrate_atoms": 63, "positions_from_the_learned_potential_A": [[3.98, 1.76, 6.84], [3.97, 7.44, 6.83], [4.52, 4.6, 7.65], [5.62, 9.2, 7.86], [3.29, 6.14, 7.96], [3.29, 3.06, 7.96], [2.01, 4.6, 8.03], [1.86, 7.27, 8.9], [1.86, 1.93, 8.9], [4.15, 6.41, 9.71], [4.15, 2.8, 9.71], [3.99, 0.0, 9.95], [0.18, 4.6, 10.38], [2.88, 1.54, 10.59], [2.88, 7.66, 10.59], [1.72, 9.2, 11.13], [1.75, 2.83, 11.61], [1.75, 6.38, 11.61], [4.0, 1.77, 12.23], [4.0, 7.43, 12.23], [4.0, 4.6, 12.64], [0.0, 9.2, 13.25], [2.88, 6.14, 13.25], [2.88, 3.07, 13.25], [1.76, 4.6, 13.87], [1.76, 7.43, 14.28], [1.76, 1.77, 14.28], [4.0, 6.37, 14.89], [4.0, 2.83, 14.89], [4.0, 9.2, 15.3], [0.0, 4.6, 15.91], [2.88, 1.53, 15.91], [2.88, 7.67, 15.91], [1.76, 9.2, 16.53], [1.76, 2.83, 16.93], [1.76, 6.37, 16.93], [4.0, 1.77, 17.55], [4.0, 7.43, 17.55], [4.0, 4.6, 17.95], [0.0, 9.2, 18.57], [2.88, 6.14, 18.57], [2.88, 3.07, 18.57], [1.76, 4.6, 19.18], [1.8, 7.44, 19.6], [1.78, 1.75, 19.59], [4.01, 6.32, 20.24], [4.01, 2.85, 20.19], [4.09, 9.17, 20.68], [5.73, 4.56, 21.44], [2.93, 1.52, 21.2], [2.91, 7.61, 21.26], [1.8, 9.19, 21.77], [1.69, 2.61, 22.35], [1.7, 6.4, 22.31], [4.1, 1.94, 22.74], [3.88, 7.53, 22.98], [3.73, 4.66, 23.38], [5.72, 0.13, 23.47], [2.64, 6.29, 24.1], [2.84, 3.02, 23.94], [1.23, 4.38, 24.31], [0.81, 7.27, 24.75], [0.37, 1.66, 25.74], [3.2, 0.59, 41.17], [0.33, 0.58, 40.94], [4.63, 7.49, 40.14], [1.79, 7.49, 40.14], [4.63, 0.58, 38.42], [1.77, 0.58, 38.41], [3.21, 7.48, 37.52], [0.32, 7.48, 37.36], [3.21, 0.58, 35.71], [0.33, 0.58, 35.6], [4.64, 7.49, 34.69], [1.77, 7.48, 34.69], [4.65, 0.58, 32.99], [1.76, 0.58, 32.99], [3.21, 7.49, 32.07], [0.33, 7.49, 31.96], [3.19, 0.61, 30.22], [0.31, 0.59, 30.14], [4.6, 7.5, 29.34], [1.76, 7.53, 29.26], [4.7, 0.61, 27.44], [1.79, 0.61, 27.43], [3.28, 7.44, 26.69], [0.36, 7.44, 26.67], [3.2, 5.19, 41.17], [0.33, 5.18, 40.94], [4.63, 2.89, 40.14], [1.79, 2.89, 40.14], [4.63, 5.19, 38.42], [1.77, 5.18, 38.41], [3.21, 2.88, 37.52], [0.32, 2.88, 37.36], [3.21, 5.18, 35.71], [0.33, 5.18, 35.6], [4.64, 2.88, 34.69], [1.77, 2.88, 34.69], [4.65, 5.18, 32.99], [1.76, 5.19, 32.99], [3.21, 2.88, 32.07], [0.33, 2.88, 31.96], [3.19, 5.17, 30.32], [0.31, 5.18, 30.22], [4.62, 2.86, 29.25], [1.72, 2.85, 29.19], [4.65, 5.19, 27.67], [1.78, 5.18, 27.7], [3.22, 2.92, 26.72], [0.23, 3.63, 25.92]], "relaxed_positions_A": [[3.98, 1.76, 6.84], [3.97, 7.44, 6.83], [4.52, 4.6, 7.65], [5.62, 9.2, 7.86], [3.29, 6.14, 7.96], [3.29, 3.06, 7.96], [2.01, 4.6, 8.03], [1.86, 7.27, 8.9], [1.86, 1.93, 8.9], [4.15, 6.41, 9.71], [4.15, 2.8, 9.71], [3.99, 0.0, 9.95], [0.18, 4.6, 10.38], [2.88, 1.54, 10.59], [2.88, 7.66, 10.59], [1.72, 9.2, 11.13], [1.75, 2.83, 11.61], [1.75, 6.38, 11.61], [4.0, 1.77, 12.23], [4.0, 7.43, 12.23], [4.0, 4.6, 12.64], [0.0, 9.2, 13.25], [2.88, 6.14, 13.25], [2.88, 3.07, 13.25], [1.76, 4.6, 13.87], [1.76, 7.43, 14.28], [1.76, 1.77, 14.28], [4.0, 6.37, 14.89], [4.0, 2.83, 14.89], [4.0, 9.2, 15.3], [0.0, 4.6, 15.91], [2.88, 1.53, 15.91], [2.88, 7.67, 15.91], [1.76, 9.2, 16.53], [1.76, 2.83, 16.93], [1.76, 6.37, 16.93], [4.0, 1.77, 17.55], [4.0, 7.43, 17.55], [4.0, 4.6, 17.95], [0.0, 9.2, 18.57], [2.88, 6.14, 18.57], [2.88, 3.07, 18.57], [1.76, 4.6, 19.18], [1.8, 7.44, 19.6], [1.78, 1.75, 19.58], [4.01, 6.33, 20.24], [4.01, 2.84, 20.18], [4.08, 9.17, 20.68], [5.71, 4.56, 21.44], [2.92, 1.51, 21.19], [2.89, 7.61, 21.26], [1.79, 9.19, 21.75], [1.68, 2.61, 22.32], [1.69, 6.4, 22.29], [4.08, 1.93, 22.74], [3.84, 7.54, 22.99], [3.7, 4.66, 23.35], [5.72, 0.13, 23.47], [2.6, 6.28, 24.08], [2.81, 3.03, 23.92], [1.21, 4.37, 24.29], [0.8, 7.26, 24.73], [0.39, 1.67, 25.71], [3.24, 0.58, 41.18], [0.37, 0.58, 40.96], [4.67, 7.48, 40.16], [1.83, 7.48, 40.15], [4.67, 0.58, 38.43], [1.81, 0.58, 38.43], [3.24, 7.48, 37.53], [0.36, 7.48, 37.38], [3.25, 0.58, 35.73], [0.37, 0.58, 35.61], [4.68, 7.48, 34.7], [1.81, 7.48, 34.7], [4.69, 0.58, 33.0], [1.8, 0.58, 33.0], [3.25, 7.48, 32.09], [0.37, 7.48, 31.98], [3.2, 0.61, 30.21], [0.33, 0.58, 30.14], [4.63, 7.49, 29.36], [1.79, 7.52, 29.26], [4.69, 0.61, 27.44], [1.8, 0.61, 27.38], [3.3, 7.44, 26.71], [0.38, 7.43, 26.66], [3.24, 5.18, 41.18], [0.37, 5.18, 40.96], [4.67, 2.88, 40.16], [1.83, 2.88, 40.15], [4.67, 5.18, 38.43], [1.81, 5.18, 38.43], [3.24, 2.88, 37.53], [0.36, 2.88, 37.38], [3.25, 5.18, 35.73], [0.37, 5.18, 35.61], [4.68, 2.88, 34.7], [1.81, 2.88, 34.7], [4.69, 5.18, 33.0], [1.8, 5.18, 33.0], [3.25, 2.88, 32.09], [0.37, 2.88, 31.98], [3.2, 5.16, 30.32], [0.33, 5.17, 30.24], [4.63, 2.85, 29.27], [1.75, 2.84, 29.18], [4.65, 5.19, 27.7], [1.8, 5.17, 27.69], [3.24, 2.94, 26.7], [0.23, 3.64, 25.92]], "largest_force_eV_per_A": 0.052}, "notes_on_the_results": {"warnings": ["The joined cell has rearranged, moving an atom of O in BaSb₂O₆ by 1.6 Å, and another search could end elsewhere.", "The crystals have begun to react or mix, and the values include that. These atoms have lost at least half of their shortest bonds to their own crystal, and are bonded to the other: 1 O of BaSb₂O₆ (from Sb to Sn)."]}, "run_times": ["structure search with the learned potential PET-MAD and D3 (111 atoms): 334 s on 16 vCPUs (AMD EPYC).", "r²SCAN+rVV10 potentials and edges of a bulk crystal in our DFT code (9 atoms): 5 s on 16 vCPUs (AMD EPYC).", "HSE06 band edges of a bulk crystal in our DFT code (9 atoms): 8 s on 16 vCPUs (AMD EPYC).", "r²SCAN+rVV10 relaxation of a slab in our DFT code, 3 runs (48 to 111 atoms): 41 to 227 s each on 16 vCPUs (AMD EPYC).", "r²SCAN+rVV10 single point of a slab in our DFT code, 3 runs (48 to 111 atoms): 61 to 275 s each on 16 vCPUs (AMD EPYC)."]}